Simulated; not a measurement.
{"series": "Pairs of N on a site of O with a defect on a site of O in rutile SnO2, at the charge 0", "what_changes": "the partner", "about": "These values are gathered from the members' own records, and the series may have further members that aren't given here. A pair of members is compared in the methods that have both. The methods disagree on it if two put it in opposite orders, each by more than any stated margin, and it's otherwise too close to tell if one is within that margin. Signs are counted likewise. A percentage is null where the mean size is within the margin. Agreement between methods doesn't show that they're right.", "quantities": [{"quantity": "the relaxation volume, in Å³", "methods_and_checks": ["Plane-wave PAW DFT, from supercells' stresses, with each method on its own lattice. Against measurements, and as a share of their mean size, HSE06 missed the volumes of 12 dopants in Si, Ge, GaAs and diamond by 20% on average, the pressure shifts of 16 levels in Si, Ge, GaAs and InP by 19%, and the traceless dipoles of 6 defects in Si and diamond by 26%, with every clear sign right. Most of those levels' shifts are largely the band's own. No other host was checked, and so no oxide or nitride."], "members": [{"member": "F on a site of O", "HSE06": 3.6, "DD-r²SCAN": 3.4, "r²SCAN": 3.6}, {"member": "N on a site of O", "HSE06": 6.0, "DD-r²SCAN": 5.9, "r²SCAN": 6.0}], "agreement": {"margin": 0.7, "all methods": {"on_each_member's_sign": {"agree": 2, "disagree": 0}, "on_each_pair's_order": {"agree": 1, "disagree": 0}}, "DD-r²SCAN against HSE06": {"on_each_member's_sign": {"agree": 2, "disagree": 0}, "on_each_pair's_order": {"agree": 1, "disagree": 0}, "mean_difference": -0.15, "mean_absolute_difference_as_percent_of_the_mean_size": 3.1, "mean_absolute_difference_in_changes_between_members_as_percent_of_their_mean_size": 4.2}, "r²SCAN against HSE06": {"on_each_member's_sign": {"agree": 2, "disagree": 0}, "on_each_pair's_order": {"agree": 1, "disagree": 0}, "mean_difference": 0.0, "mean_absolute_difference_as_percent_of_the_mean_size": 0.0, "mean_absolute_difference_in_changes_between_members_as_percent_of_their_mean_size": 0.0}}}]}